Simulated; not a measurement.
{"property": "nucleation of a metal on a surface: a small cluster, flat against heaped", "metal": "Ag", "atoms": 2, "substrate": "Si(111), with one CH₃ on each top Si atom", "series": ["Ag clusters on Si(111), with one CH₃ on each top Si atom, by the number of atoms", "Clusters of 2 atoms on Si(111), with one CH₃ on each top Si atom, by the metal", "Clusters of 2 Ag atoms, by the substrate"], "slab": "The slab was cut from the bulk crystal, with 3 bilayers and an H-capped back. The lowest bilayer and its H are held. Its cell has 99 atoms. A cluster on top may be only metastable, and bindings can't be compared between metals here.", "method": "Plane-wave PAW DFT, with a dipole correction, a 2×2 k-mesh and 0.03 eV of Gaussian smearing, from which the energies are extrapolated to none. r²SCAN+rVV10 (cutoff 510 eV) chose the structures. PBEsol (510 eV) and rev-vdW-DF2 (510 eV) relaxed those again wherever they give a value, with no wider search. All are on r²SCAN+rVV10's lattice. HSE06+D3(BJ) (510 eV) gives single points on r²SCAN+rVV10's structures. In the DFT code each final energy had a search for lower electronic states with collinear spins, which doesn't try every magnetic order. There is no spin–orbit, zero-point or thermal term, and no vibrations were calculated. The free atom is in each method's lowest state, which needn't be the real atom's.", "search": "The learned potentials PET-MAD-S v1.6.0 and PET-OMat-S v1.0.0 (with D3) and a third one relaxed 350 random, grown and altered starts, and any that split or came within 4.3 Å of its periodic image was dropped. r²SCAN+rVV10 at 450 eV on a 1×1 k-mesh shifted off Γ began to relax 16 of their low structures, and went on with 8, of which 4 had the full settings. A potential also chose some of the relaxations' steps, but every structure here ends on DFT's own forces (at most 0.06 eV/Å, or 0.08 in the other relaxed methods).", "definitions": "A cluster is heaped if an atom sits on top of others, or stands over 1.2 Å above one and clearly further from the slab, so an upright one counts. Any other is called flat, and can be tilted, puckered or even three-dimensional. Either may be a saddle. One under which a bond of the slab has parted counts apart, as reacted. Reactions, alloying and defects weren't searched for. But for their difference, the energies are of the lower of flat and heaped, and a positive binding is a gain.", "known_errors": "This method missed our own marks against measurements. In r²SCAN+rVV10, dimers' binding on metals had a median error of 47% (0.09 eV; always guessing the measured median gives 34%), too strong in 6 of 14, with the right sign in 10 of 11 changes over 0.1 eV. Lone atoms' binding, nearly all on metals, had a median error of 26% (0.53 eV; always guessing the measured median gives 15%), too strong in 21 of 26, with the right sign in 48 of 62 changes over 0.1 eV. Whether the flat cluster of six is the lower gave the observed wetting in 50 of 59 pairs, and wrongly said 'wets' in 9 and 'does not wet' in 0, while guessing that metals alone are wetted gets 50. No nitride, silica or passivated face was among these. A search of twice the effort from another seed, on 25 random pairs of this sort, ended over 0.1 eV lower for 8 of 129 structures and as much higher for 1 (by at most 1.2 eV, or 11% of that one's binding against free atoms). It found 6 forms that the first hadn't, and missed 3. With a denser mesh (and a metal one layer thicker) or a wider sheet, the binding per atom of 12 clusters of four against free atoms moved by at most 0.09 eV (2%). Heaped less flat moved by at most 0.11 eV (10% of its mean size), but for one case whose new search missed the lowest heap, by 2.0 eV.", "energies_eV": {"heaped less flat, for the whole cluster (positive if flat is lower)": {"r²SCAN+rVV10": -0.11, "PBEsol": -0.2, "rev-vdW-DF2": -0.08, "HSE06+D3(BJ)": -0.05}, "binding per atom, against lone adatoms": {"r²SCAN+rVV10": 0.87, "PBEsol": 1.0, "rev-vdW-DF2": 0.88, "HSE06+D3(BJ)": 0.76}, "binding of the last atom, against a lone adatom": {"r²SCAN+rVV10": 1.74, "PBEsol": 2.0, "rev-vdW-DF2": 1.76, "HSE06+D3(BJ)": 1.51}, "energy per atom over the bulk metal": {"r²SCAN+rVV10": 2.05, "PBEsol": 1.95, "rev-vdW-DF2": 1.72}, "binding per atom, against free atoms": {"r²SCAN+rVV10": 1.12, "PBEsol": 1.14, "rev-vdW-DF2": 1.04, "HSE06+D3(BJ)": 1.0}}, "agreement_on_the_sign": {"heaped less flat, for the whole cluster (positive if flat is lower)": "too close to tell, as a value is within 0.05 eV of zero", "binding per atom, against lone adatoms": "all 4 methods agree"}, "changes_of_form": ["Of the flat structures that r²SCAN+rVV10 followed, 3 became heaped. So the one that is given may be barely stable, or a saddle."], "structures_in_r²SCAN+rVV10": {"surface_cell_ang": [[11.53, 0.0], [-5.77, 9.99]], "flat": {"shape": "a line", "raised_atoms": 0, "distances_between_neighbours_ang": [2.54], "each_atom's_nearest_in_the_slab_ang": ["H 2.71, H 2.88, H 2.96", "H 2.96, H 3.00, H 3.02"], "heights_over_the_clean_slab's_highest_atom_but_H_ang": [2.88, 2.95], "largest_move_of_a_slab_atom_but_H_ang": 0.03, "bader_charge_e": 0.04, "atoms'_Hirshfeld_moments_muB": [0.0, 0.0], "moment_of_the_cell_muB": 0.0, "highest_filled_and_lowest_empty_level_on_the_mesh_from_the_vacuum_eV": [-4.22, -2.99], "binding_within_the_cluster_lifted_off_and_frozen_eV": 1.78, "binding_of_that_frozen_cluster_to_the_slab_eV": 0.36, "distance_to_its_periodic_image_ang": 9.4, "atoms_from_its_middle_ang": ["Ag 1.09 0.64 -0.04", "Ag -1.09 -0.64 0.04"], "nearest_slab_atoms_ang": ["H 1.72 1.48 -2.54", "H 1.22 -0.78 -2.53", "H -0.48 0.82 -2.54", "H -2.57 -0.76 -2.52", "H -0.16 -1.87 -2.54", "H 3.35 0.79 -2.52"]}, "heaped": {"shape": "a line", "raised_atoms": 1, "distances_between_neighbours_ang": [2.53], "each_atom's_nearest_in_the_slab_ang": ["H 2.23, H 2.45, C 2.68", "H 4.39"], "heights_over_the_clean_slab's_highest_atom_but_H_ang": [2.3, 4.59], "largest_move_of_a_slab_atom_but_H_ang": 0.04, "bader_charge_e": -0.03, "atoms'_Hirshfeld_moments_muB": [0.0, 0.0], "moment_of_the_cell_muB": 0.0, "highest_filled_and_lowest_empty_level_on_the_mesh_from_the_vacuum_eV": [-4.42, -3.19], "binding_within_the_cluster_lifted_off_and_frozen_eV": 1.78, "binding_of_that_frozen_cluster_to_the_slab_eV": 0.46, "distance_to_its_periodic_image_ang": 10.8, "atoms_from_its_middle_ang": ["Ag -0.44 -0.31 -1.14", "Ag 0.44 0.31 1.14"], "nearest_slab_atoms_ang": ["H -0.48 -1.24 -3.17", "H -1.89 -0.11 -3.11", "H -0.22 1.48 -3.04", "C -1.52 -1.08 -3.48", "H -2.14 -1.87 -3.06", "H 1.87 -0.14 -3.05", "H 1.72 -1.89 -3.05"]}}, "states_in_HSE06+D3(BJ)": {"flat": {"moment_of_the_cell_muB": 0.0, "highest_filled_and_lowest_empty_level_on_the_mesh_from_the_vacuum_eV": [-4.46, -2.79]}, "heaped": {"moment_of_the_cell_muB": 0.0, "highest_filled_and_lowest_empty_level_on_the_mesh_from_the_vacuum_eV": [-4.69, -3.03]}, "clean slab": {"band_edges_from_the_vacuum_on_a_3x3_mesh_through_Gamma_eV": [-4.23, -2.56]}, "D3's_part_of_heaped_less_flat_which_can_jump_with_coordination_eV": 0.07}, "lone_adatom": {"binding_against_the_free_atom_eV": {"r²SCAN+rVV10": 0.25, "PBEsol": 0.14, "rev-vdW-DF2": 0.16, "HSE06+D3(BJ)": 0.25}, "in_r²SCAN+rVV10": {"each_atom's_nearest_in_the_slab_ang": ["H 2.60, H 2.60, H 2.61"], "heights_over_the_clean_slab's_highest_atom_but_H_ang": [2.5], "largest_move_of_a_slab_atom_but_H_ang": 0.01, "bader_charge_e": 0.01, "atoms'_Hirshfeld_moments_muB": [0.8], "moment_of_the_cell_muB": 1.0, "highest_filled_and_lowest_empty_level_on_the_mesh_from_the_vacuum_eV": [-4.33, -3.39]}}, "free_atom's_unpaired_electrons": {"r²SCAN+rVV10": 1.0, "PBEsol": 1.0, "rev-vdW-DF2": 1.0, "HSE06+D3(BJ)": 1.0}, "bulk_metal_cohesive_energy_eV": {"r²SCAN+rVV10": 3.17, "PBEsol": 3.09, "rev-vdW-DF2": 2.77}, "clean_slab_in_r²SCAN+rVV10": {"band_edges_from_the_vacuum_on_a_3x3_mesh_through_Gamma_eV": [-3.96, -2.72]}, "run_times": ["relaxations with a learned potential, and not DFT, 6 runs (100 to 101 atoms): 1 to 9 s each on one shared H100.", "search for a cluster's structures on the learned potential PET-MAD-S v1.6.0, 2 runs (100 to 101 atoms): 142 to 377 s each on 8 vCPUs (Intel Xeon).", "search for a cluster's structures on the learned potential PET-OMat-S v1.0.0, 2 runs (100 to 101 atoms): 404 to 451 s each on 8 vCPUs (AMD EPYC).", "r²SCAN+rVV10 points of a first look at a cluster, in the DFT code, 9 runs (100 to 101 atoms): 46 to 208 s each on 8 vCPUs (AMD EPYC, Intel Xeon).", "r²SCAN+rVV10 points of a first look at a cluster (first steps chosen on PET-MAD-S v1.6.0, corrected to them), in the DFT code, 5 runs (100 to 101 atoms): 67 to 100 s each on 8 vCPUs (AMD EPYC).", "r²SCAN+rVV10 points of a first look at a cluster (first steps chosen on PET-OMat-S v1.0.0, corrected to them), in the DFT code, 10 runs (100 to 101 atoms): 53 to 180 s each on 8 vCPUs (AMD EPYC, AMD EPYC 9755, Intel Xeon).", "r²SCAN+rVV10 points that relax a cluster (first steps chosen on PET-OMat-S v1.0.0, corrected to them), in the DFT code, 5 runs (101 atoms): 37 to 237 s each on 8 vCPUs (AMD EPYC, AMD EPYC 9755, Intel Xeon).", "r²SCAN+rVV10 points that relax a cluster, with the search for lower states (first steps chosen on PET-MAD-S v1.6.0, corrected to them), in the DFT code, 2 runs (100 to 101 atoms): 212 to 274 s each on 16 vCPUs (AMD EPYC, Intel Xeon).", "r²SCAN+rVV10 points that relax a cluster, with the search for lower states, in the DFT code, 2 runs (100 to 101 atoms): 130 to 368 s each on 16 vCPUs (AMD EPYC, AMD EPYC 9755).", "r²SCAN+rVV10 points that relax a cluster, with the search for lower states (first steps chosen on PET-OMat-S v1.0.0, corrected to them), in the DFT code, 2 runs (101 atoms): 195 to 313 s each on 16 vCPUs (Intel Xeon).", "PBEsol points that relax a cluster, with the search for lower states, in the DFT code (101 atoms): 157 s on 16 vCPUs (Intel Xeon).", "rev-vdW-DF2 points that relax a cluster, with the search for lower states, in the DFT code (101 atoms): 170 s on 16 vCPUs (Intel Xeon).", "HSE06+D3(BJ) single point of a cluster on its slab, with the search for lower states, in the DFT code, 3 runs (100 to 101 atoms): 779 to 1,236 s each on 32 vCPUs (AMD EPYC 9755, Intel Xeon).", "r²SCAN+rVV10 single points of a cluster lifted off its slab, with the search for lower states, in the DFT code, 2 runs (2 atoms): 20 to 36 s each on 8 vCPUs (AMD EPYC, AMD EPYC 9755).", "PBEsol points that relax a cluster, with the search for lower states (first steps chosen on PET-OMat-S v1.0.0, corrected to them), in the DFT code (101 atoms): 141 s on 16 vCPUs (Intel Xeon).", "rev-vdW-DF2 points that relax a cluster, with the search for lower states (first steps chosen on PET-OMat-S v1.0.0, corrected to them), in the DFT code (101 atoms): 80 s on 16 vCPUs (AMD EPYC).", "r²SCAN+rVV10 relaxation of a clean slab (99 atoms): 93 s on 16 vCPUs (AMD EPYC).", "test of whether clusters break a slab's bonds, on the learned potential PET-MAD-S v1.6.0 (103 atoms): 177 s on 4 vCPUs (AMD EPYC).", "test of whether clusters break a slab's bonds, on the learned potential PET-OMat-S v1.0.0 (103 atoms): 359 s on 4 vCPUs (AMD EPYC).", "drawing of a cluster's random starts, 14 runs (100 to 105 atoms): 1 to 3 s each on 4 vCPUs (AMD EPYC).", "r²SCAN+rVV10 points that relax a cluster (first steps chosen on PET-MAD-S v1.6.0, corrected to them), in the DFT code, 2 runs (100 atoms): 143 to 145 s each on 8 vCPUs (Intel Xeon).", "r²SCAN+rVV10 points that relax a cluster, in the DFT code, 2 runs (100 atoms): 49 to 50 s each on 8 vCPUs (AMD EPYC, Intel Xeon).", "PBEsol relaxation of a clean slab, 2 runs (99 atoms): 16 to 75 s each on 16 vCPUs (AMD EPYC).", "PBEsol points that relax a cluster, with the search for lower states (first steps chosen on PET-MAD-S v1.6.0, corrected to them), in the DFT code (100 atoms): 95 s on 16 vCPUs (AMD EPYC).", "rev-vdW-DF2 relaxation of a clean slab, 2 runs (99 atoms): 27 to 80 s each on 16 vCPUs (AMD EPYC).", "rev-vdW-DF2 points that relax a cluster, with the search for lower states (first steps chosen on PET-MAD-S v1.6.0, corrected to them), in the DFT code (100 atoms): 123 s on 16 vCPUs (AMD EPYC).", "r²SCAN+rVV10 single point of a clean slab, with the search for lower states, in the DFT code (99 atoms): 90 s on 16 vCPUs (AMD EPYC).", "r²SCAN+rVV10 states of a free atom in the DFT code (1 atoms): 31 s on 8 vCPUs (AMD EPYC).", "r²SCAN+rVV10 relaxation of a bulk metal in the DFT code (1 atoms): 9 s on 8 vCPUs (AMD EPYC).", "r²SCAN+rVV10 single point of a clean slab, for its band edges, in the DFT code (99 atoms): 9 s on one H200.", "PBEsol single point of a clean slab, with the search for lower states, in the DFT code (99 atoms): 69 s on 16 vCPUs (AMD EPYC).", "PBEsol states of a free atom in the DFT code (1 atoms): 12 s on 8 vCPUs (AMD EPYC).", "PBEsol relaxation of a bulk metal in the DFT code (1 atoms): 8 s on 8 vCPUs (AMD EPYC).", "rev-vdW-DF2 single point of a clean slab, with the search for lower states, in the DFT code (99 atoms): 63 s on 16 vCPUs (AMD EPYC).", "rev-vdW-DF2 states of a free atom in the DFT code (1 atoms): 23 s on 8 vCPUs (AMD EPYC).", "rev-vdW-DF2 relaxation of a bulk metal in the DFT code (1 atoms): 9 s on 8 vCPUs (AMD EPYC).", "HSE06+D3(BJ) single point of a clean slab, with the search for lower states, in the DFT code (99 atoms): 29 s on one H100.", "HSE06+D3(BJ) states of a free atom in the DFT code (1 atoms): 24 s on 8 vCPUs (AMD EPYC).", "HSE06+D3(BJ) single point of a clean slab, for its band edges, in the DFT code (99 atoms): 12 s on one H200."]}